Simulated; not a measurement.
{"material": "Pm-3m RbMnF₃(100) on P3₁21 Te(10-10)", "family": "junctions of semiconductors and insulators", "design": {"substrate": "Te", "film": "RbMnF3", "fit": 1}, "method": "One abrupt interface between two stoichiometric slabs in vacuum, at 0 K, with the film strained to the substrate. Indices are on the axes of each space group's standard setting. Each crystal was relaxed beforehand in r²SCAN+rVV10 in VASP. The learned potential PET-MAD ranked its faces and endings, and with D3 chose the arrangement, and but for magnetic metals and some other magnets set the film's thinning and inner displacements and each slab's far face, which DFT holds as they are. r²SCAN+rVV10 in our DFT code (PAW, 480 eV, dipole correction) relaxed up to 6 Å on each side of the interface, and the same atoms of each slab alone, for up to three pairs of endings. The values are those of the pair with the highest work of separation less the cost of its two cuts, which is the potential's less what the bare slabs gain in DFT. Band edges are those of the unstrained bulk crystals in HSE06, plus any spin–orbit shift from r²SCAN in VASP, lined up by the atoms' potentials in each slab's middle, and followed to the interface along any field there.", "check_against_measurements": {"summary": "The valence offsets were compared with published measurements on 103 pairs, whatever face was measured, and the conduction offsets on 40, many of them derived from measured gaps. They were 0.91 and 0.93 eV off (root mean square). Half of the valence offsets were within 0.38 eV, but 19 missed by over 1 eV, and the worst by 3.9 eV. Sorted afterwards, those with a face that is said to be made neutral by a partly filled plane, or with a warning of a field, did no better than predicting no change, and those with a gap of over 6 eV were about 1.2 eV off. The work and the dipole are unchecked. About a fifth of the library was added after this comparison: most of its magnets, ordered alloys and semimetals, every crystal of over 24 atoms, and those with Pr, Nd or a noble gas.", "properties": {"valence offset": {"bar": "missed, with a mean error in a change of 0.92 eV, against a bar of 0.35 and 1.76 for predicting no change", "least_change_taken_as_resolved": "0.95 eV"}, "conduction offset": {"bar": "missed, with a mean error in a change of 0.70 eV, against a bar of 0.35 and 1.42 for predicting no change", "least_change_taken_as_resolved": "0.95 eV"}}}, "known_limit": "Our DFT code often warns that a k-mesh, which is shifted off Γ, lacks the crystal's symmetry. For 107 bulk crystals with that warning, the HSE06 gaps were within 0.1 eV of VASP's. Its effect on the slabs is untested.", "warnings": ["HSE06 can miss a magnet's gap by over 1 eV. It makes those of iron(III)'s and chromium(III)'s oxides too wide, and those of manganese(II)'s compounds too narrow.", "Nothing tests how far the two crystals would react in time, or whether this interface could be grown. Other faces, endings or oxygen contents can give very different values."], "caution": "Some of these results are doubtful; see the notes after them.", "substrate": {"formula": "Te", "space_group": "P3_121", "lattice_lengths_A": [4.467, 4.467, 5.95], "face": "(10-10)", "cells_in_the_ending": 1, "outer_planes_before_relaxing": "Te, Te at 1.0 Å, Te at 2.1 Å", "hse06_gap_eV": 0.41, "r2scan_rvv10_gap_without_spin_orbit_coupling_eV": 0.34, "spin_orbit_coupling_included": true, "bare_ionisation_energy_eV": 4.7, "bare_electron_affinity_eV": 4.29}, "film": {"formula": "RbMnF3", "space_group": "Pm-3m", "lattice_lengths_A": [4.2, 4.2, 4.2], "face": "(100)", "cells_in_the_ending": 1, "outer_planes_before_relaxing": "Mn₂F₄, Rb₂F₂ at 2.1 Å", "on_the_relaxed_bare_face": "each element's outermost atom lies at a depth of 0.0 Å for F, 0.0 Å for Mn and 2.0 Å for Rb", "space_group_note": "The group is that without the spins. The cell was relaxed in a magnetic order of lower symmetry.", "note": "The lattice lengths are the unstrained crystal's, and the bare levels the strained film's.", "hse06_gap_eV": 5.49, "r2scan_rvv10_gap_without_spin_orbit_coupling_eV": 3.63, "spin_orbit_coupling_included": false, "bare_ionisation_energy_eV": 6.24, "bare_electron_affinity_eV": 0.76}, "fit": "3 cells of RbMnF₃(100) on 4 of Te(10-10), with [011] along [0001], in 106.3 Å² and 222 atoms; the film is strained by +0.3% and +0.2% in the plane and +0.1% along its normal", "values": {"valence_offset_eV": -1.39, "conduction_offset_eV": 3.68, "work_of_separation_J_per_m2": 0.35, "shortest_distance_across_A": 2.87, "interface_dipole_eV": 0.15, "alignment": "straddling (type I), with the lower conduction edge in Te and the higher valence edge in Te"}, "standard_errors": {}, "definitions": {"valence_offset_eV": "The film's valence edge less the substrate's.", "conduction_offset_eV": "The film's conduction edge less the substrate's.", "work_of_separation_J_per_m2": "The energy to part the interface into two relaxed slabs, with the film still strained.", "shortest_distance_across_A": "The shortest distance between an atom of the substrate and one of the film.", "interface_dipole_eV": "How far joining raises the film's levels against the substrate's, from where a common vacuum level puts them."}, "search": ["the learned potential PET-MAD, with D3's dispersion, relaxed 32 placings of 2 pairs of endings, and has a work of separation of 0.41 J/m² for this one", "Te ends, before relaxing and in one cell of its face, in Te, Te at 1.0 Å, Te at 2.1 Å", "RbMnF₃ ends, before relaxing and in one cell of its face, in Mn₂F₄, Rb₂F₂ at 2.1 Å", "the potential has no spin, and was given Zn in place of Mn"], "other_endings": ["in the same DFT with RbMnF₃ ending in Rb₂F₂, Mn₂F₄ at 2.1 Å, which ranks 0.32 J/m² behind: valence offset −1.10 eV, conduction offset +3.98 eV, dipole −0.95 eV and work of separation 0.22 J/m², with a bare ionisation energy of 4.84 eV for RbMnF₃ and F–Te nearest across (its joined cell's furthest atom, of Te, moved 0.29 Å; less sure, for a field in a slab)"], "bonding": "shortest distance across 2.87 Å (Mn–Te, the film's atom first); contacts within 1.17 times their covalent radii and 0.7 Å of both atoms' shortest: Mn–Te 1.9 per nm² at 2.87–2.88 Å", "magnetism": ["bulk RbMnF₃ is antiferromagnetic, with 4.6 µB on Mn, which came lowest from 4 collinear starts in VASP's r²SCAN before it was relaxed, by 14 meV for each magnetic atom; longer and non-collinear orders weren't tried, and the real crystal's may differ", "in our DFT code's spheres, which differ from VASP's, its magnetic atoms nearest the interface have 4.1 to 4.2 µB on Mn, against 4.1 µB on Mn at the bare face; inside the slab they have 4.1 to 4.2 µB on Mn", "RbMnF₃'s cells are counted as magnetic ones, and its slab's moments needn't cancel", "RbMnF₃'s edges leave out spin–orbit coupling", "with spins started as in the bulk, the joined cell has 0.0 µB, and its parts 0.0"], "moments_of_the_structures_atoms_bohr_magnetons": [0.0, -0.0, -0.0, 0.0, 0.0, -0.0, 0.0, 0.0, -0.0, 0.0, 0.0, -0.0, 0.0, 0.0, -0.0, 0.0, 0.01, 0.0, -0.0, 0.0, -0.0, 0.0, -0.0, -0.0, 0.0, 0.0, -0.0, 0.0, 0.0, -0.0, -0.0, 0.0, 0.0, 0.03, 0.03, -0.01, -0.0, 0.0, -0.0, 0.0, 0.0, -0.0, 0.0, 0.0, -0.0, 0.0, 0.0, -0.0, -0.0, 0.0, 0.0, 0.03, 0.0, -0.02, 0.0, -0.0, -0.0, 0.0, -0.0, -0.0, 0.0, 0.0, -0.0, 0.0, 0.0, -0.0, 0.0, 0.0, 0.0, 0.0, 0.0, -0.01, 0.0, 0.05, -0.0, -0.05, 4.02, -0.0, -0.0, -4.02, 0.0, 0.0, 0.0, 0.01, -0.0, -0.01, 4.09, -0.0, 0.0, -4.09, -0.0, 0.0, 0.0, 0.0, 0.0, -0.0, 4.2, -0.0, 0.0, -4.2, 0.0, -0.0, 0.0, 0.0, 0.0, -0.0, 4.18, -0.0, -0.0, -4.19, -0.0, -0.0, 0.0, 0.01, 0.0, -0.01, 4.12, -0.0, 0.0, -4.11, 0.0, -0.0, 0.0, 0.05, -0.0, -0.05, 4.02, -0.0, -0.0, -4.02, 0.0, 0.0, 0.0, 0.01, -0.0, -0.01, 4.09, 0.0, 0.0, -4.09, -0.0, 0.0, -0.0, 0.0, 0.0, -0.0, 4.2, -0.0, 0.0, -4.2, 0.0, -0.0, 0.0, -0.0, -0.0, 0.0, 4.17, 0.0, 0.0, -4.19, 0.0, -0.0, -0.0, 0.01, -0.0, -0.01, 4.06, 0.0, -0.0, -4.15, -0.0, 0.0, 0.0, 0.05, -0.0, -0.05, 4.02, -0.0, -0.0, -4.02, 0.0, 0.0, 0.0, 0.01, -0.0, -0.01, 4.09, 0.0, -0.0, -4.09, 0.0, -0.0, -0.0, 0.0, -0.0, -0.0, 4.2, 0.0, -0.0, -4.2, -0.0, 0.0, -0.0, -0.0, 0.0, 0.0, 4.19, 0.0, -0.0, -4.2, -0.0, 0.0, -0.0, 0.01, 0.0, -0.01, 4.13, 0.01, 0.01, -4.13, 0.0, -0.01], "structure": {"cell_A": [[0.0, 5.95, 0.0], [-17.866, 0.0, 0.0], [0.0, 0.0, 56.0]], "symbols": "Te Te Te Te Te Te Te Te Te Te Te Te Te Te Te Te Te Te Te Te Te Te Te Te Te Te Te Te Te Te Te Te Te Te Te Te Te Te Te Te Te Te Te Te Te Te Te Te Te Te Te Te Te Te Te Te Te Te Te Te Te Te Te Te Te Te Te Te Te Te Te Te Rb F Rb F Mn F F Mn F F Rb F Rb F Mn F F Mn F F Rb F Rb F Mn F F Mn F F Rb F Rb F Mn F F Mn F F Rb F Rb F Mn F F Mn F F Rb F Rb F Mn F F Mn F F Rb F Rb F Mn F F Mn F F Rb F Rb F Mn F F Mn F F Rb F Rb F Mn F F Mn F F Rb F Rb F Mn F F Mn F F Rb F Rb F Mn F F Mn F F Rb F Rb F Mn F F Mn F F Rb F Rb F Mn F F Mn F F Rb F Rb F Mn F F Mn F F Rb F Rb F Mn F F Mn F F", "substrate_atoms": 72, "positions_from_the_learned_potential_A": [[-10.65, 5.84, 6.86], [-12.33, 1.9, 7.77], [-10.58, 3.88, 8.88], [-12.83, 5.94, 10.78], [-10.12, 1.98, 11.79], [-12.81, 3.97, 12.82], [-10.57, 0.0, 14.63], [-12.35, 1.98, 15.66], [-10.57, 3.97, 16.69], [-12.81, 0.0, 18.5], [-10.12, 1.98, 19.53], [-12.81, 3.97, 20.55], [-10.57, 0.0, 22.37], [-12.35, 1.98, 23.4], [-10.61, 3.98, 24.41], [-12.93, 0.13, 26.25], [-10.31, 2.08, 27.4], [-13.02, 4.12, 28.24], [-6.18, 5.84, 6.86], [-7.86, 1.9, 7.77], [-6.12, 3.88, 8.88], [-8.36, 5.94, 10.78], [-5.65, 1.98, 11.79], [-8.34, 3.97, 12.82], [-6.11, 0.0, 14.63], [-7.88, 1.98, 15.66], [-6.11, 3.97, 16.69], [-8.34, 0.0, 18.5], [-5.65, 1.98, 19.53], [-8.34, 3.97, 20.55], [-6.11, 0.0, 22.37], [-7.88, 1.98, 23.4], [-6.17, 3.99, 24.43], [-8.51, 0.15, 26.36], [-5.67, 2.0, 27.46], [-8.46, 4.04, 28.28], [-1.72, 5.84, 6.86], [-3.4, 1.9, 7.77], [-1.65, 3.88, 8.88], [-3.89, 5.94, 10.78], [-1.18, 1.98, 11.79], [-3.87, 3.97, 12.82], [-1.64, 0.0, 14.63], [-3.42, 1.98, 15.66], [-1.64, 3.97, 16.69], [-3.87, 0.0, 18.5], [-1.18, 1.98, 19.53], [-3.87, 3.97, 20.55], [-1.64, 0.0, 22.37], [-3.42, 1.98, 23.4], [-1.65, 3.98, 24.43], [-3.97, 0.08, 26.25], [-1.1, 1.94, 27.4], [-3.76, 3.97, 28.13], [-15.12, 5.84, 6.86], [-16.8, 1.9, 7.77], [-15.05, 3.88, 8.88], [-17.29, 5.94, 10.78], [-14.58, 1.98, 11.79], [-17.27, 3.97, 12.82], [-15.04, 0.0, 14.63], [-16.82, 1.98, 15.66], [-15.04, 3.97, 16.69], [-17.27, 0.0, 18.5], [-14.58, 1.98, 19.53], [-17.27, 3.97, 20.55], [-15.04, 0.0, 22.37], [-16.82, 1.98, 23.4], [-15.04, 3.95, 24.39], [-17.24, 5.88, 26.37], [-14.73, 2.08, 27.36], [-17.34, 3.97, 28.44], [-9.25, 1.46, 49.08], [-9.25, 4.44, 49.14], [-12.23, 4.44, 49.09], [-12.23, 1.46, 49.14], [-9.25, 4.43, 47.19], [-10.74, 5.92, 47.16], [-7.76, 5.92, 47.16], [-12.23, 1.46, 47.19], [-7.76, 2.95, 47.16], [-10.74, 2.95, 47.16], [-12.23, 4.44, 45.15], [-12.23, 1.46, 45.17], [-9.25, 1.46, 45.15], [-9.25, 4.44, 45.17], [-12.23, 1.46, 43.17], [-7.76, 2.95, 43.17], [-10.74, 2.95, 43.17], [-9.25, 4.44, 43.17], [-10.74, 5.92, 43.17], [-7.76, 5.92, 43.17], [-9.25, 1.46, 41.07], [-9.25, 4.44, 41.07], [-12.23, 4.44, 41.07], [-12.23, 1.46, 41.07], [-9.25, 4.44, 38.97], [-10.74, 5.92, 38.97], [-7.76, 5.92, 38.97], [-12.23, 1.46, 38.97], [-7.76, 2.95, 38.97], [-10.74, 2.95, 38.97], [-12.23, 4.44, 36.87], [-12.23, 1.46, 36.87], [-9.25, 1.46, 36.87], [-9.25, 4.44, 36.87], [-12.24, 1.47, 34.91], [-7.77, 2.96, 34.88], [-10.72, 2.97, 34.89], [-9.24, 4.44, 34.89], [-10.73, 5.93, 34.89], [-7.77, 5.92, 34.89], [-9.2, 1.48, 32.89], [-9.23, 4.45, 32.85], [-12.12, 4.46, 32.95], [-12.13, 1.5, 32.94], [-9.21, 4.5, 30.86], [-10.63, 5.95, 30.83], [-7.7, 0.02, 30.82], [-11.97, 1.49, 30.97], [-7.77, 2.91, 30.88], [-10.72, 2.98, 30.84], [-3.3, 1.46, 49.08], [-3.3, 4.44, 49.14], [-6.27, 4.44, 49.09], [-6.27, 1.46, 49.14], [-3.3, 4.43, 47.19], [-4.79, 5.92, 47.16], [-1.81, 5.92, 47.16], [-6.28, 1.46, 47.19], [-1.81, 2.95, 47.16], [-4.78, 2.95, 47.16], [-6.27, 4.44, 45.15], [-6.27, 1.46, 45.17], [-3.3, 1.46, 45.15], [-3.3, 4.44, 45.17], [-6.27, 1.46, 43.17], [-1.81, 2.95, 43.17], [-4.78, 2.95, 43.17], [-3.3, 4.44, 43.17], [-4.78, 5.92, 43.17], [-1.81, 5.92, 43.17], [-3.3, 1.46, 41.07], [-3.3, 4.44, 41.07], [-6.27, 4.44, 41.07], [-6.27, 1.46, 41.07], [-3.3, 4.44, 38.97], [-4.78, 5.92, 38.97], [-1.81, 5.92, 38.97], [-6.27, 1.46, 38.97], [-1.81, 2.95, 38.97], [-4.78, 2.95, 38.97], [-6.27, 4.44, 36.87], [-6.27, 1.46, 36.87], [-3.3, 1.46, 36.87], [-3.3, 4.44, 36.87], [-6.28, 1.46, 34.91], [-1.8, 2.95, 34.83], [-4.78, 2.96, 34.88], [-3.29, 4.44, 34.88], [-4.79, 5.92, 34.89], [-1.8, 5.91, 34.86], [-3.4, 1.47, 32.91], [-3.35, 4.47, 32.87], [-6.31, 4.44, 32.89], [-6.31, 1.44, 32.94], [-3.56, 4.46, 30.89], [-4.87, 0.01, 30.88], [-1.95, 5.9, 30.74], [-6.33, 1.46, 30.93], [-2.11, 3.02, 30.84], [-4.94, 2.9, 30.92], [-15.21, 1.46, 49.08], [-15.21, 4.44, 49.14], [-0.32, 4.44, 49.09], [-0.32, 1.46, 49.14], [-15.21, 4.43, 47.19], [-16.7, 5.92, 47.16], [-13.72, 5.92, 47.16], [-0.32, 1.46, 47.19], [-13.72, 2.95, 47.16], [-16.69, 2.95, 47.16], [-0.32, 4.44, 45.15], [-0.32, 1.46, 45.17], [-15.21, 1.46, 45.15], [-15.21, 4.44, 45.17], [-0.32, 1.46, 43.17], [-13.72, 2.95, 43.17], [-16.7, 2.95, 43.17], [-15.21, 4.44, 43.17], [-16.7, 5.92, 43.17], [-13.72, 5.92, 43.17], [-15.21, 1.46, 41.07], [-15.21, 4.44, 41.07], [-0.32, 4.44, 41.07], [-0.32, 1.46, 41.07], [-15.21, 4.44, 38.97], [-16.7, 5.92, 38.97], [-13.72, 5.92, 38.97], [-0.32, 1.46, 38.97], [-13.72, 2.95, 38.97], [-16.7, 2.95, 38.97], [-0.32, 4.44, 36.87], [-0.32, 1.46, 36.87], [-15.21, 1.46, 36.87], [-15.21, 4.44, 36.87], [-0.34, 1.44, 34.85], [-13.73, 2.95, 34.86], [-16.7, 2.93, 34.77], [-15.2, 4.43, 34.85], [-16.7, 5.9, 34.79], [-13.72, 5.93, 34.84], [-15.31, 1.44, 32.67], [-15.07, 4.4, 32.82], [-0.25, 4.4, 32.67], [-0.45, 1.37, 32.81], [-14.63, 4.54, 30.85], [-16.23, 5.41, 30.51], [-13.39, 0.14, 30.88], [-0.86, 1.49, 30.82], [-13.57, 2.93, 30.91], [-17.13, 2.4, 30.55]], "relaxed_positions_A": [[-10.65, 5.84, 6.86], [-12.33, 1.9, 7.77], [-10.58, 3.88, 8.88], [-12.83, 5.94, 10.78], [-10.12, 1.98, 11.79], [-12.81, 3.97, 12.82], [-10.57, 0.0, 14.63], [-12.35, 1.98, 15.66], [-10.57, 3.97, 16.69], [-12.81, 0.0, 18.5], [-10.12, 1.98, 19.53], [-12.81, 3.97, 20.55], [-10.57, 0.0, 22.37], [-12.35, 1.98, 23.4], [-10.59, 3.97, 24.4], [-12.85, 0.04, 26.25], [-10.19, 2.0, 27.28], [-12.94, 4.07, 28.29], [-6.18, 5.84, 6.86], [-7.86, 1.9, 7.77], [-6.12, 3.88, 8.88], [-8.36, 5.94, 10.78], [-5.65, 1.98, 11.79], [-8.34, 3.97, 12.82], [-6.11, 0.0, 14.63], [-7.88, 1.98, 15.66], [-6.11, 3.97, 16.69], [-8.34, 0.0, 18.5], [-5.65, 1.98, 19.53], [-8.34, 3.97, 20.55], [-6.11, 0.0, 22.37], [-7.88, 1.98, 23.4], [-6.12, 3.97, 24.41], [-8.43, 0.04, 26.17], [-5.7, 1.91, 27.32], [-8.37, 3.97, 28.12], [-1.72, 5.84, 6.86], [-3.4, 1.9, 7.77], [-1.65, 3.88, 8.88], [-3.89, 5.94, 10.78], [-1.18, 1.98, 11.79], [-3.87, 3.97, 12.82], [-1.64, 0.0, 14.63], [-3.42, 1.98, 15.66], [-1.64, 3.97, 16.69], [-3.87, 0.0, 18.5], [-1.18, 1.98, 19.53], [-3.87, 3.97, 20.55], [-1.64, 0.0, 22.37], [-3.42, 1.98, 23.4], [-1.63, 3.97, 24.4], [-3.9, 0.0, 26.18], [-1.08, 1.95, 27.42], [-3.86, 3.93, 28.08], [-15.12, 5.84, 6.86], [-16.8, 1.9, 7.77], [-15.05, 3.88, 8.88], [-17.29, 5.94, 10.78], [-14.58, 1.98, 11.79], [-17.27, 3.97, 12.82], [-15.04, 0.0, 14.63], [-16.82, 1.98, 15.66], [-15.04, 3.97, 16.69], [-17.27, 0.0, 18.5], [-14.58, 1.98, 19.53], [-17.27, 3.97, 20.55], [-15.04, 0.0, 22.37], [-16.82, 1.98, 23.4], [-15.04, 3.96, 24.4], [-17.21, 5.95, 26.25], [-14.61, 2.03, 27.31], [-17.34, 4.05, 28.29], [-9.24, 1.44, 49.3], [-9.24, 4.42, 49.36], [-12.22, 4.42, 49.3], [-12.22, 1.44, 49.36], [-9.24, 4.42, 47.4], [-10.73, 5.9, 47.38], [-7.75, 5.9, 47.38], [-12.22, 1.44, 47.4], [-7.75, 2.93, 47.38], [-10.73, 2.93, 47.38], [-12.22, 4.42, 45.37], [-12.22, 1.44, 45.39], [-9.24, 1.44, 45.37], [-9.24, 4.42, 45.39], [-12.22, 1.44, 43.39], [-7.75, 2.93, 43.39], [-10.73, 2.93, 43.39], [-9.24, 4.42, 43.39], [-10.73, 5.91, 43.39], [-7.75, 5.91, 43.39], [-9.24, 1.44, 41.29], [-9.24, 4.42, 41.29], [-12.22, 4.42, 41.29], [-12.22, 1.44, 41.29], [-9.24, 4.42, 39.19], [-10.73, 5.91, 39.19], [-7.75, 5.91, 39.19], [-12.22, 1.44, 39.19], [-7.75, 2.93, 39.19], [-10.73, 2.93, 39.19], [-12.22, 4.42, 37.09], [-12.22, 1.44, 37.09], [-9.24, 1.44, 37.09], [-9.24, 4.42, 37.09], [-12.23, 1.44, 35.0], [-7.75, 2.93, 35.0], [-10.73, 2.94, 35.01], [-9.24, 4.42, 35.0], [-10.74, 5.9, 35.02], [-7.75, 5.91, 35.01], [-9.22, 1.45, 32.9], [-9.24, 4.44, 32.9], [-12.19, 4.42, 32.93], [-12.15, 1.44, 32.92], [-9.23, 4.44, 30.83], [-10.72, 5.91, 30.81], [-7.73, -0.04, 30.83], [-12.15, 1.44, 30.86], [-7.76, 2.89, 30.92], [-10.74, 2.96, 30.86], [-3.29, 1.44, 49.3], [-3.29, 4.42, 49.36], [-6.26, 4.42, 49.3], [-6.26, 1.44, 49.36], [-3.29, 4.42, 47.4], [-4.78, 5.9, 47.38], [-1.8, 5.9, 47.38], [-6.27, 1.44, 47.4], [-1.8, 2.93, 47.38], [-4.77, 2.93, 47.38], [-6.26, 4.42, 45.37], [-6.26, 1.44, 45.39], [-3.29, 1.44, 45.37], [-3.29, 4.42, 45.39], [-6.26, 1.44, 43.39], [-1.8, 2.93, 43.39], [-4.77, 2.93, 43.39], [-3.29, 4.42, 43.39], [-4.77, 5.91, 43.39], [-1.8, 5.91, 43.39], [-3.29, 1.44, 41.29], [-3.29, 4.42, 41.29], [-6.26, 4.42, 41.29], [-6.26, 1.44, 41.29], [-3.29, 4.42, 39.19], [-4.77, 5.91, 39.19], [-1.8, 5.91, 39.19], [-6.26, 1.44, 39.19], [-1.8, 2.93, 39.19], [-4.77, 2.93, 39.19], [-6.26, 4.42, 37.09], [-6.26, 1.44, 37.09], [-3.29, 1.44, 37.09], [-3.29, 4.42, 37.09], [-6.26, 1.44, 34.99], [-1.79, 2.92, 34.98], [-4.76, 2.93, 35.0], [-3.27, 4.42, 34.99], [-4.77, 5.9, 35.01], [-1.79, 5.9, 35.01], [-3.31, 1.44, 32.91], [-3.29, 4.44, 32.91], [-6.28, 4.42, 32.91], [-6.28, 1.41, 32.92], [-3.34, 4.41, 30.86], [-4.77, -0.03, 30.89], [-1.81, 5.85, 30.78], [-6.26, 1.43, 30.83], [-1.84, 2.91, 30.86], [-4.8, 2.91, 30.95], [-15.2, 1.44, 49.3], [-15.2, 4.42, 49.36], [-0.31, 4.42, 49.3], [-0.31, 1.44, 49.36], [-15.2, 4.42, 47.4], [-16.69, 5.9, 47.38], [-13.71, 5.9, 47.38], [-0.31, 1.44, 47.4], [-13.71, 2.93, 47.38], [-16.68, 2.93, 47.38], [-0.31, 4.42, 45.37], [-0.31, 1.44, 45.39], [-15.2, 1.44, 45.37], [-15.2, 4.42, 45.39], [-0.31, 1.44, 43.39], [-13.71, 2.93, 43.39], [-16.69, 2.93, 43.39], [-15.2, 4.42, 43.39], [-16.69, 5.91, 43.39], [-13.71, 5.91, 43.39], [-15.2, 1.44, 41.29], [-15.2, 4.42, 41.29], [-0.31, 4.42, 41.29], [-0.31, 1.44, 41.29], [-15.2, 4.42, 39.19], [-16.69, 5.91, 39.19], [-13.71, 5.91, 39.19], [-0.31, 1.44, 39.19], [-13.71, 2.93, 39.19], [-16.69, 2.93, 39.19], [-0.31, 4.42, 37.09], [-0.31, 1.44, 37.09], [-15.2, 1.44, 37.09], [-15.2, 4.42, 37.09], [-0.31, 1.43, 34.97], [-13.71, 2.93, 35.0], [-16.69, 2.92, 34.96], [-15.2, 4.41, 34.98], [-16.69, 5.9, 34.97], [-13.71, 5.9, 34.99], [-15.26, 1.43, 32.81], [-15.18, 4.42, 32.86], [-0.26, 4.39, 32.79], [-0.34, 1.38, 32.84], [-15.09, 4.44, 30.79], [-16.64, 5.85, 30.75], [-13.65, -0.01, 30.9], [-0.4, 1.4, 30.76], [-13.69, 2.89, 30.93], [-16.71, 2.83, 30.82]], "largest_force_eV_per_A": 0.296}, "notes_on_the_results": {"warnings": ["The slab of RbMnF₃ carries a field, by which its levels are put 0.23 eV higher at the interface than in its middle. The values are less sure for that.", "Relaxation hadn't settled in the joined cell (0.30 eV/Å)."]}, "run_times": ["structure search with the learned potential PET-MAD and D3 (222 atoms): 642 s on 16 vCPUs (AMD EPYC).", "r²SCAN+rVV10 potentials and edges of a bulk crystal in our DFT code, 2 runs (3 to 10 atoms): 4 to 14 s each on 16 vCPUs (AMD EPYC, Intel Xeon).", "HSE06 band edges of a bulk crystal in our DFT code, 2 runs (3 to 10 atoms): 7 to 15 s each on 16 vCPUs (AMD EPYC).", "r²SCAN+rVV10 relaxation of a slab in our DFT code, 5 runs (222 atoms): 3,947 to 5,369 s each on 60 vCPUs (AMD EPYC, Intel Xeon).", "r²SCAN+rVV10 single point of a slab in our DFT code, 2 runs (222 atoms): 1,312 to 1,998 s each on 60 vCPUs (Intel Xeon).", "r²SCAN+rVV10 relaxation of a slab in our DFT code, 4 runs (72 to 150 atoms): 117 to 4,137 s each on 16 vCPUs (AMD EPYC, Intel Xeon).", "r²SCAN+rVV10 single point of a slab in our DFT code, 3 runs (72 to 150 atoms): 67 to 507 s each on 16 vCPUs (AMD EPYC, Intel Xeon)."]}